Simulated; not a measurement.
{"solid": "TaP", "about": "A crystal that was tested as a rival to conductors in their atomic layer deposition. It may be unstable, or no solid at these temperatures. It was relaxed from a database's structure, with no shaking. No other forms were searched, so this needn't be the lowest or the usual one.", "method": "Plane-wave PAW DFT, with no Hubbard U or spin–orbit coupling. rev-vdW-DF2 made the structures, and the other functionals are single points on those. Each energy had a search for lower electronic states, and is extrapolated to no smearing. optB88-vdW is close kin to rev-vdW-DF2, so their agreement shows little, and RPBE has no dispersion, which leaves layered and molecular crystals strained or unbound. Every functional's thermal terms come from rev-vdW-DF2's harmonic phonons (by phonopy), at a fixed volume, with no electronic, magnetic or configurational entropy. Melting, sublimation and other changes of phase are ignored.", "lab_check": "This sort of solid hasn't been checked against measurements here.", "formation_in_eV_an_atom": {"from": "solid Ta and black phosphorus", "static_energy": {"rev-vdW-DF2": -0.966, "r²SCAN+rVV10": -1.046, "optB88-vdW": -0.928, "RPBE": -0.938}, "agreement_on_that": "The methods agree on the sign, and range over 0.12 eV an atom, or 12% of their mean.", "enthalpy_at_298_K": {"rev-vdW-DF2": -0.963, "r²SCAN+rVV10": -1.043, "optB88-vdW": -0.925, "RPBE": -0.935}, "free_energy_at_200_°C": {"rev-vdW-DF2": -0.925, "r²SCAN+rVV10": -1.005, "optB88-vdW": -0.887, "RPBE": -0.897}, "free_energy_at_300_°C": {"rev-vdW-DF2": -0.916, "r²SCAN+rVV10": -0.996, "optB88-vdW": -0.878, "RPBE": -0.888}, "free_energy_at_400_°C": {"rev-vdW-DF2": -0.908, "r²SCAN+rVV10": -0.988, "optB88-vdW": -0.87, "RPBE": -0.88}}, "in_rev-vdW-DF2": {"space_group": "I4_1md (109)", "volume_in_Å³_an_atom": 15.77, "shortest_distances_in_Å": {"P–P": 3.294, "P–Ta": 2.526, "Ta–Ta": 3.294}, "structure": {"cell": {"a_Å": 3.331, "b_Å": 3.331, "c_Å": 6.153, "alpha": 105.705, "beta": 74.295, "gamma": 90.0}, "fractional_positions": "Ta 0.2506 0.2494 0.4989; Ta 0.5006 0.4994 0.9989; P 0.8334 0.6666 0.3331; P 0.0834 0.9166 0.8331"}, "phonons": {"atoms_in_the_supercell": 36, "highest_in_cm⁻¹_with_no_LO–TO_splitting": 427, "zero_point_energy_in_eV_an_atom": 0.047, "entropy_at_298_K_in_J/K_a_mole_of_formula_units": 49.8}}, "run_times": ["rev-vdW-DF2 relaxation of a crystal (4 atoms): 7 s on 16 vCPUs (AMD EPYC).", "rev-vdW-DF2 single point, with a search for lower electronic states (4 atoms): 13 s on 16 vCPUs (AMD EPYC).", "r²SCAN+rVV10 single point, with a search for lower electronic states (4 atoms): 20 s on 16 vCPUs (AMD EPYC).", "optB88-vdW single point, with a search for lower electronic states (4 atoms): 13 s on 16 vCPUs (AMD EPYC).", "RPBE single point, with a search for lower electronic states (4 atoms): 12 s on 16 vCPUs (AMD EPYC).", "rev-vdW-DF2 forces for phonopy's finite displacements, in the DFT code (36 atoms): 58 s on 16 vCPUs (AMD EPYC)."]}